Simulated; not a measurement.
{"formula": "AgMgPO4", "space_group": "P-1", "property": "orbital make-up of the electronic states", "method": {"name": "r²SCAN, with Löwdin's projections of the states", "program": "our DFT code", "known_error": "In our tests on 61 crystals, our DFT code and VASP agreed within 0.05 eV on a centre and 1 point on a share nine times in ten, but another choice of orbitals often changes a share by 10 to 60% of itself, and typically moves a centre by 0.1 eV, or by 0.3 for an early metal's d and 0.7 for a metal's p."}, "notes": ["Our DFT code projects the states on free atoms' orbitals, made orthogonal by Löwdin's method, and our own script averages over energy, so counts and shares are approximate.", "A shell's centre is the mean energy of the middle 80% of its filled states, over all its element's atoms, and its marks are the means around their 10% and 90% points. Its count includes its share of the bonds, so a formally empty shell has one too.", "What a shell has below the lowest energy that is counted, as in the 2s bands of N, O and F, is left out, so its count can be short.", "Energies are from the valence-band top, and states are counted down to −12 eV. A shell may have gaps between its marks, so its centre is a mean and needn't be a level. Weight in a distant band can pull a mark far out, and the centre too.", "The shares of the highest filled and the lowest empty state are means over any states that are degenerate with them. Those within 0.3 eV can differ, since a flatter band nearby can outweigh that state.", "The remaining notes are on the crystal's structure and ground state.", "r²SCAN puts Cu's and Ag's filled d levels too high, so such a compound's gap is typically 0.8 to 1.5 eV too narrow, and can close."], "caution": "Some of these results are doubtful; see the notes after them.", "structure": {"cell": {"a": 5.615, "b": 6.528, "c": 9.514, "alpha": 74.58, "beta": 79.01, "gamma": 77.59}, "sites": [["Ag", "2i", 0.1995, 0.4609, 0.2682], ["Ag", "2i", 0.3016, 0.6166, 0.629], ["Mg", "2i", 0.2134, 0.8326, 0.9332], ["Mg", "2i", 0.3277, 0.9271, 0.2878], ["P", "2i", 0.1828, 0.1402, 0.5943], ["P", "2i", 0.3256, 0.2844, 0.9702], ["O", "2i", 0.0814, 0.7263, 0.3883], ["O", "2i", 0.1389, 0.1563, 0.9501], ["O", "2i", 0.1788, 0.9264, 0.7145], ["O", "2i", 0.2397, 0.5253, 0.925], ["O", "2i", 0.2465, 0.0995, 0.4403], ["O", "2i", 0.3741, 0.2605, 0.6206], ["O", "2i", 0.3757, 0.2094, 0.1345], ["O", "2i", 0.4151, 0.7788, 0.1152]], "relaxed_in": "r²SCAN", "starting_structure": "a guess, made by putting other elements into another crystal's structure, and relaxing or resizing it with learned potentials"}, "values": {"filled_shells": {"Ag 4d": {"electrons_per_atom": 9.9, "centre_eV": -2.0, "lower_mark_eV": -3.6, "upper_mark_eV": -0.7}, "P 3p": {"electrons_per_atom": 1.0, "centre_eV": -6.25, "lower_mark_eV": -7.0, "upper_mark_eV": -3.7}, "O 2p": {"electrons_per_atom": 5.2, "centre_eV": -4.01, "lower_mark_eV": -7.2, "upper_mark_eV": -1.5}}, "shares_within_0.3_eV_of_the_valence_band_top_percent": {"Ag 4d": 56, "O 2p": 40, "the rest": 4}, "shares_within_0.3_eV_of_the_conduction_band_bottom_percent": {"O 2p": 9, "Ag 4d": 7, "the rest": 83}, "shares_of_the_highest_filled_state_percent": {"Ag 4d": 55, "O 2p": 42, "the rest": 3}, "shares_of_the_lowest_empty_state_percent": {"Ag 4d": 8, "O 2p": 7, "the rest": 85}}, "ground_state": {"method": "r²SCAN", "program": "our DFT code", "energy_above_hull_meV_per_atom": 0, "magnetic_order": "none"}, "notes_on_the_results": {"notes": ["The rest of the states lies in shells that aren't named, such as most elements' outer s, or in no orbital, as between the atoms. At the conduction-band bottom it is so large that the named shells are a poor description. Most metals' empty p shells aren't projected on, so their neighbours' counts and shares take in part of that weight."]}, "run_times": {"this_property": ["Our DFT code, r²SCAN single point with density of states (28 atoms, 60 k-points, 540-point k-mesh for the density of states): 65 s on 16 vCPUs (AMD EPYC)."]}}